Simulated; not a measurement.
{"material": "amorphous As₃₃Ge₁₃Te₅₄", "family": "chalcogenide glasses", "design": {"Ge": 13, "As": 33, "Sb": 0, "Si": 0, "Ga": 0, "chalcogens": {"Te": 100}}, "nominal_atomic_percent": {"As": 33, "Ge": 13, "Te": 54.0}, "method": "One small cell of this glass, which a learned potential quenched from the melt. r²SCAN-D3 in the DFT code relaxed the atoms without spin, in a cell whose volume the potential had set, and HSE06 was run on the result. A gap lies between a cell's highest filled and lowest empty levels at Γ. The gap without tail states leaves about four orbitals per hundred atoms out of each band. The formation energy is from the elements' crystals, with no correction. The quench is many orders of magnitude faster than any real melt's, and the glass has no hydrogen or pores, so a deposited film may be denser or lighter. This composition may crystallise or unmix when it is really melted. In tests r²SCAN-D3 lowered the potential's resting cells by 20 to 75 meV/atom, so the potential's structures are approximate.", "check_against_measurements": "None of these values has been checked against measurements.", "atoms_in_the_cell": {"As": 26, "Ge": 10, "Te": 42}, "shows_crystalline_order": false, "formation_energy_ev_per_atom": 0.091, "r2scan_gap_ev": 0.663, "r2scan_gap_without_tail_states_ev": 1.044, "hse06_gap_ev": 0.944, "hse06_gap_without_tail_states_ev": 1.385, "relaxation": {"converged": true, "steps": 24, "energy_change_ev": -2.242, "largest_force_left_ev_per_angstrom": 0.039}, "structure_from_the_learned_potential": {"cubic_cell_side_angstrom": 13.673, "positions_angstrom": {"As": [[5.779, 0.977, 10.618], [2.018, 7.741, 10.144], [3.641, 3.69, 1.416], [7.821, 13.12, 9.597], [3.133, 2.52, 12.933], [12.339, 7.303, 9.753], [5.263, 9.971, 3.84], [13.552, 2.472, 3.604], [11.792, 6.91, 3.565], [3.098, 9.527, 6.744], [5.832, 10.86, 1.598], [12.429, 11.451, 11.844], [8.183, 2.586, 6.206], [2.789, 12.097, 11.329], [2.357, 9.977, 9.084], [0.064, 3.936, 1.517], [10.081, 7.568, 8.676], [11.27, 3.266, 4.251], [6.034, 7.715, 3.141], [4.123, 7.34, 1.59], [12.556, 12.427, 4.487], [8.616, 9.852, 11.238], [3.859, 12.807, 4.706], [6.946, 8.365, 12.442], [9.773, 8.078, 4.492], [13.236, 0.224, 2.506]], "Ge": [[4.474, 1.72, 2.664], [12.786, 8.961, 2.51], [10.889, 11.974, 0.045], [6.329, 13.193, 4.731], [4.657, 5.057, 10.661], [0.131, 3.12, 10.424], [0.147, 13.194, 8.634], [6.536, 4.485, 12.23], [10.101, 5.52, 7.255], [3.74, 5.799, 7.012]], "Te": [[3.248, 13.206, 1.971], [11.223, 3.955, 0.714], [7.527, 10.898, 4.78], [4.964, 13.035, 12.505], [0.268, 8.075, 0.304], [4.285, 11.814, 7.322], [2.258, 0.541, 9.818], [11.802, 4.973, 10.778], [7.016, 1.099, 2.778], [10.297, 1.167, 5.489], [6.886, 10.68, 9.393], [2.258, 4.72, 11.748], [0.606, 1.962, 13.51], [13.567, 10.559, 8.516], [5.21, 7.956, 6.859], [10.815, 9.104, 6.693], [0.301, 0.321, 6.15], [1.138, 3.031, 7.901], [10.752, 10.581, 2.241], [7.703, 2.175, 11.928], [10.971, 0.626, 1.259], [4.669, 7.654, 10.313], [11.914, 8.805, 12.194], [0.657, 10.468, 3.994], [8.411, 6.283, 11.834], [3.779, 9.681, 0.469], [6.099, 4.587, 1.144], [8.489, 12.058, 12.662], [0.894, 12.01, 13.231], [6.756, 0.542, 7.166], [11.758, 0.646, 9.793], [1.355, 6.422, 7.97], [9.094, 3.481, 8.499], [4.902, 3.879, 8.366], [7.687, 8.867, 1.375], [3.182, 4.973, 4.589], [2.365, 7.468, 3.584], [12.377, 4.653, 6.252], [10.291, 12.279, 8.567], [8.435, 5.96, 5.308], [3.639, 1.79, 5.149], [10.273, 6.435, 1.466]]}}, "structure_relaxed_by_dft": {"cubic_cell_side_angstrom": 13.673, "positions_angstrom": {"As": [[6.158, 1.101, 10.501], [2.005, 7.607, 10.213], [3.586, 3.704, 1.614], [7.93, 13.261, 9.52], [2.791, 2.264, 13.38], [12.427, 6.82, 9.853], [5.0, 10.042, 3.765], [13.42, 2.42, 3.718], [11.935, 7.052, 3.3], [3.196, 9.451, 7.099], [5.213, 11.274, 1.551], [12.606, 11.83, 11.421], [8.333, 2.422, 6.244], [3.318, 11.941, 11.808], [2.844, 9.875, 9.519], [13.147, 4.075, 1.852], [10.28, 7.424, 8.675], [11.233, 3.092, 4.623], [5.823, 7.881, 2.846], [3.786, 7.479, 1.581], [12.533, 12.166, 4.31], [8.577, 10.013, 11.28], [3.79, 12.778, 4.988], [6.823, 8.631, 12.474], [10.025, 8.167, 4.467], [13.097, 0.228, 2.488]], "Ge": [[4.355, 1.702, 2.855], [12.903, 8.971, 2.021], [11.059, 12.326, 13.389], [6.266, 13.123, 4.757], [4.559, 4.734, 10.723], [13.636, 2.734, 10.471], [0.44, 13.087, 8.469], [6.535, 4.422, 12.237], [10.207, 5.415, 7.271], [3.964, 5.944, 7.055]], "Te": [[2.995, 13.365, 2.005], [10.591, 3.867, 1.196], [7.392, 10.813, 4.604], [5.132, 13.525, 12.653], [0.328, 7.925, 13.514], [4.161, 11.92, 7.509], [2.413, 0.939, 9.262], [11.662, 4.604, 10.96], [6.923, 1.085, 2.818], [10.583, 0.98, 6.013], [6.851, 10.89, 9.398], [2.204, 4.38, 11.832], [0.166, 2.259, 0.104], [0.318, 10.493, 8.84], [5.438, 8.096, 6.917], [11.319, 8.915, 6.768], [0.243, 0.047, 5.907], [0.79, 2.853, 7.919], [10.755, 10.254, 1.325], [7.985, 2.239, 11.971], [10.681, 0.602, 1.489], [4.528, 7.317, 10.688], [11.85, 8.498, 11.834], [0.781, 10.576, 3.35], [8.215, 6.432, 11.845], [3.458, 9.896, 0.209], [6.015, 4.599, 1.09], [8.485, 12.268, 12.659], [0.93, 12.569, 12.939], [6.682, 0.615, 7.232], [11.901, 0.213, 9.78], [1.563, 6.694, 7.778], [9.059, 3.501, 8.554], [4.944, 3.869, 8.301], [7.373, 9.389, 1.267], [3.307, 4.988, 4.72], [2.377, 7.502, 3.772], [12.536, 4.757, 6.272], [10.865, 11.468, 8.122], [8.683, 6.091, 5.27], [3.644, 1.749, 5.376], [10.24, 6.725, 1.34]]}}, "run_times": ["a learned potential's quench at 0.5 K/ps in LAMMPS, 4 melts to a run, 4 runs (400 atoms): 5,021 to 6,317 s each on 4 vCPUs (AMD EPYC).", "a learned potential's quench of 6 small cells in LAMMPS (79 atoms): 170 s on 4 vCPUs (AMD EPYC).", "r²SCAN-D3 relaxation, 6 runs (78 to 80 atoms): 179 to 498 s each on 16 vCPUs (AMD EPYC, Intel Xeon).", "r²SCAN-D3 single point, 6 runs (78 to 80 atoms): 12 to 29 s each on 16 vCPUs (Intel Xeon).", "HSE06 single point, 6 runs (78 to 80 atoms): 27 to 99 s each on 16 vCPUs (AMD EPYC, Intel Xeon)."]}